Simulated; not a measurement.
{"series": "Guests at the Σ5 (210)[001] symmetric tilt boundary of Cu (fcc)", "what_changes": "the guest", "about": "These values are gathered from the members' own records, and the series may have further members that aren't given here. A pair of members is compared in the methods that have both. The methods disagree on it if two put it in opposite orders, each by more than any stated margin, and it's otherwise too close to tell if one is within that margin. Signs are counted likewise. A percentage is null where the mean size is within the margin. Agreement between methods doesn't show that they're right.", "quantities": [{"quantity": "segregation energy, in eV: the guest's lowest form at the boundary less its lowest in the bulk, so negative where it's bound", "methods_and_checks": [{"for": ["H", "B", "C", "N", "O", "F", "Mg", "Al", "Si", "P", "S", "Cl", "Sc", "Ti", "V", "Ni", "Zn", "Ge", "Se", "Zr", "Nb", "Mo", "Ru", "Pd", "Ag", "In", "Sb", "Te", "Hf", "Ta", "W", "Re", "Pt", "Au", "Pb", "Bi"], "about": "r²SCAN relaxations, from a learned potential's search, with the other methods as single points on those structures, scaled to their own lattices. They're at 0 K, with one guest in a small periodic cell. In our tests on 14 cases in metals, twice the area moved the lowest segregation energy by 0.04 eV on average (6% of the mean size, and at most 0.20 eV), and the change in the work of separation by 0.05 eV on average (5% of the mean size, and at most 0.39 eV). Harder searches on other potentials found a form over 0.05 eV lower, in the bulk or at the boundary, in none of 40 random cases, and on the faces in 1 of 40. This sort missed its lab check, of segregation energies in metals. Differences between guests' enthalpies in one metal were off by 0.43 eV, or 139% of their measured size. The median of three of our higher-energy boundaries stood for a polycrystal. Ours is the lowest site's energy at 0 K, while a measurement is made hot, and averages over many sites."}, {"for": ["Cr", "Mn", "Fe", "Co"], "about": "r²SCAN relaxations, from a learned potential's search, with the other methods as single points on those structures, scaled to their own lattices. They're at 0 K, with one guest in a small periodic cell. In our tests on 14 cases in metals, twice the area moved the lowest segregation energy by 0.04 eV on average (6% of the mean size, and at most 0.20 eV), and the change in the work of separation by 0.05 eV on average (5% of the mean size, and at most 0.39 eV). Harder searches on other potentials found a form over 0.05 eV lower, in the bulk or at the boundary, in none of 40 random cases, and on the faces in 1 of 40. This sort missed its lab check, of segregation energies in metals. Differences between guests' enthalpies in one metal were off by 0.43 eV, or 139% of their measured size. The median of three of our higher-energy boundaries stood for a polycrystal. Ours is the lowest site's energy at 0 K, while a measurement is made hot, and averages over many sites."}], "members": [{"member": "H", "r²SCAN": -0.28, "PBEsol": -0.26, "RPBE": -0.21}, {"member": "B", "r²SCAN": -1.61, "PBEsol": -1.69, "RPBE": -1.25}, {"member": "C", "r²SCAN": -0.82, "PBEsol": -0.87, "RPBE": -0.53}, {"member": "N", "r²SCAN": -0.78, "PBEsol": -0.75, "RPBE": -0.61}, {"member": "O", "r²SCAN": -1.14, "PBEsol": -1.17, "RPBE": -0.99}, {"member": "F", "r²SCAN": -1.12, "PBEsol": -1.06, "RPBE": -0.97}, {"member": "Mg", "r²SCAN": -0.58, "PBEsol": -0.6, "RPBE": -0.5}, {"member": "Al", "r²SCAN": -0.16, "PBEsol": -0.2, "RPBE": -0.09}, {"member": "Si", "r²SCAN": -0.38, "PBEsol": -0.38, "RPBE": -0.35}, {"member": "P", "r²SCAN": -0.9, "PBEsol": -0.86, "RPBE": -0.79}, {"member": "S", "r²SCAN": -1.16, "PBEsol": -1.08, "RPBE": -0.97}, {"member": "Cl", "r²SCAN": -1.2, "PBEsol": -1.08, "RPBE": -1.03}, {"member": "Sc", "r²SCAN": -0.89, "PBEsol": -0.87, "RPBE": -0.74}, {"member": "Ti", "r²SCAN": -0.39, "PBEsol": -0.39, "RPBE": -0.29}, {"member": "V", "r²SCAN": -0.29, "PBEsol": -0.19, "RPBE": -0.17}, {"member": "Cr", "r²SCAN": -0.34, "PBEsol": -0.21, "RPBE": -0.22}, {"member": "Mn", "r²SCAN": -0.3, "PBEsol": -0.17, "RPBE": -0.18}, {"member": "Fe", "r²SCAN": -0.09, "RPBE": 0.02}, {"member": "Co", "r²SCAN": -0.01}, {"member": "Ni", "r²SCAN": 0.0, "PBEsol": 0.01, "RPBE": 0.0}, {"member": "Zn", "r²SCAN": -0.16, "PBEsol": -0.17, "RPBE": -0.15}, {"member": "Ge", "r²SCAN": -0.42, "PBEsol": -0.41, "RPBE": -0.35}, {"member": "Se", "r²SCAN": -0.95, "PBEsol": -0.85, "RPBE": -0.77}, {"member": "Zr", "r²SCAN": -1.11, "PBEsol": -1.08, "RPBE": -0.88}, {"member": "Nb", "r²SCAN": -0.67, "PBEsol": -0.65, "RPBE": -0.46}, {"member": "Mo", "r²SCAN": -0.39, "PBEsol": -0.36, "RPBE": -0.2}, {"member": "Ru", "r²SCAN": -0.08, "PBEsol": -0.07, "RPBE": 0.03}, {"member": "Pd", "r²SCAN": -0.35, "PBEsol": -0.32, "RPBE": -0.25}, {"member": "Ag", "r²SCAN": -0.59, "PBEsol": -0.57, "RPBE": -0.49}, {"member": "In", "r²SCAN": -0.85, "PBEsol": -0.85, "RPBE": -0.72}, {"member": "Sb", "r²SCAN": -0.93, "PBEsol": -0.92, "RPBE": -0.75}, {"member": "Te", "r²SCAN": -1.08, "PBEsol": -1.04, "RPBE": -0.87}, {"member": "Hf", "r²SCAN": -0.93, "PBEsol": -0.93, "RPBE": -0.75}, {"member": "Ta", "r²SCAN": -0.55, "PBEsol": -0.57, "RPBE": -0.39}, {"member": "W", "r²SCAN": -0.32, "PBEsol": -0.34, "RPBE": -0.16}, {"member": "Re", "r²SCAN": -0.15, "PBEsol": -0.17, "RPBE": 0.0}, {"member": "Pt", "r²SCAN": -0.35, "PBEsol": -0.33, "RPBE": -0.21}, {"member": "Au", "r²SCAN": -0.61, "PBEsol": -0.58, "RPBE": -0.47}, {"member": "Pb", "r²SCAN": -1.19, "PBEsol": -1.19, "RPBE": -1.01}, {"member": "Bi", "r²SCAN": -1.33, "PBEsol": -1.32, "RPBE": -1.12}], "agreement": {"margin": 0.05, "RPBE against r²SCAN": {"on_each_member's_sign": {"agree": 35, "disagree": 0, "too_close_to_tell": 4}, "on_each_pair's_order": {"agree": 646, "disagree": 0, "too_close_to_tell": 95}, "mean_difference": 0.144, "mean_absolute_difference_as_percent_of_the_mean_size": 22.0, "mean_absolute_difference_in_changes_between_members_as_percent_of_their_mean_size": 16.1}, "PBEsol against r²SCAN": {"on_each_member's_sign": {"agree": 37, "disagree": 0, "too_close_to_tell": 1}, "on_each_pair's_order": {"agree": 613, "disagree": 1, "too_close_to_tell": 89}, "mean_difference": 0.0213, "mean_absolute_difference_as_percent_of_the_mean_size": 5.5, "mean_absolute_difference_in_changes_between_members_as_percent_of_their_mean_size": 11.1}}}, {"quantity": "change in the ideal work of separation, in eV for each guest, when the boundary is parted into two free faces, with the guest in its lowest form on or just under either face", "methods_and_checks": [{"for": ["H", "B", "C", "N", "O", "F", "Mg", "Al", "Si", "P", "S", "Cl", "Sc", "Ti", "V", "Ni", "Zn", "Ge", "Se", "Zr", "Nb", "Mo", "Ru", "Pd", "Ag", "In", "Sb", "Te", "Hf", "Ta", "W", "Re", "Pt", "Au", "Pb", "Bi"], "about": "r²SCAN relaxations, from a learned potential's search, with the other methods as single points on those structures, scaled to their own lattices. They're at 0 K, with one guest in a small periodic cell. In our tests on 14 cases in metals, twice the area moved the lowest segregation energy by 0.04 eV on average (6% of the mean size, and at most 0.20 eV), and the change in the work of separation by 0.05 eV on average (5% of the mean size, and at most 0.39 eV). Harder searches on other potentials found a form over 0.05 eV lower, in the bulk or at the boundary, in none of 40 random cases, and on the faces in 1 of 40. This sort passed its lab check, of the sign of a guest's effect on cohesion in metals. Most of those measurements are loose, and the size of the change is unchecked."}, {"for": ["Cr", "Mn", "Fe", "Co"], "about": "r²SCAN relaxations, from a learned potential's search, with the other methods as single points on those structures, scaled to their own lattices. They're at 0 K, with one guest in a small periodic cell. In our tests on 14 cases in metals, twice the area moved the lowest segregation energy by 0.04 eV on average (6% of the mean size, and at most 0.20 eV), and the change in the work of separation by 0.05 eV on average (5% of the mean size, and at most 0.39 eV). Harder searches on other potentials found a form over 0.05 eV lower, in the bulk or at the boundary, in none of 40 random cases, and on the faces in 1 of 40. This sort passed its lab check, of the sign of a guest's effect on cohesion in metals. Most of those measurements are loose, and the size of the change is unchecked."}], "members": [{"member": "H", "r²SCAN": -0.44, "PBEsol": -0.37, "RPBE": -0.37}, {"member": "B", "r²SCAN": 0.51, "PBEsol": 0.59, "RPBE": 0.53}, {"member": "C", "r²SCAN": 0.11, "PBEsol": 0.17, "RPBE": 0.03}, {"member": "N", "r²SCAN": -0.43, "PBEsol": -0.49, "RPBE": -0.44}, {"member": "O", "r²SCAN": -0.98, "PBEsol": -1.07, "RPBE": -0.98}, {"member": "F", "r²SCAN": -1.6, "PBEsol": -1.72, "RPBE": -1.52}, {"member": "Mg", "r²SCAN": -0.37, "PBEsol": -0.41, "RPBE": -0.07}, {"member": "Al", "r²SCAN": 0.06, "PBEsol": 0.07, "RPBE": 0.11}, {"member": "Si", "r²SCAN": -0.1, "PBEsol": -0.02, "RPBE": 0.05}, {"member": "P", "r²SCAN": -0.7, "PBEsol": -0.57, "RPBE": -0.52}, {"member": "S", "r²SCAN": -1.48, "PBEsol": -1.37, "RPBE": -1.25}, {"member": "Cl", "r²SCAN": -2.95, "PBEsol": -2.82, "RPBE": -2.7}, {"member": "Sc", "r²SCAN": 0.19, "PBEsol": 0.17, "RPBE": 0.48}, {"member": "Ti", "r²SCAN": 0.08, "PBEsol": 0.08, "RPBE": 0.0}, {"member": "V", "r²SCAN": 0.07, "PBEsol": -0.09, "RPBE": -0.04}, {"member": "Cr", "r²SCAN": 0.11, "PBEsol": 0.3, "RPBE": 0.33}, {"member": "Mn", "r²SCAN": 0.08, "PBEsol": 0.24, "RPBE": 0.29}, {"member": "Fe", "r²SCAN": -0.03, "RPBE": -0.14}, {"member": "Co", "r²SCAN": -0.02}, {"member": "Ni", "r²SCAN": 0.01, "PBEsol": 0.01, "RPBE": 0.01}, {"member": "Zn", "r²SCAN": -0.18, "PBEsol": -0.2, "RPBE": -0.14}, {"member": "Ge", "r²SCAN": -0.57, "PBEsol": -0.51, "RPBE": -0.41}, {"member": "Se", "r²SCAN": -1.94, "PBEsol": -1.78, "RPBE": -1.6}, {"member": "Zr", "r²SCAN": 0.65, "PBEsol": 0.67, "RPBE": 0.78}, {"member": "Nb", "r²SCAN": 0.2, "PBEsol": 0.2, "RPBE": 0.05}, {"member": "Mo", "r²SCAN": -0.04, "PBEsol": -0.06, "RPBE": -0.18}, {"member": "Ru", "r²SCAN": -0.04, "PBEsol": -0.04, "RPBE": -0.13}, {"member": "Pd", "r²SCAN": 0.24, "PBEsol": 0.26, "RPBE": 0.2}, {"member": "Ag", "r²SCAN": -0.26, "PBEsol": -0.21, "RPBE": -0.26}, {"member": "In", "r²SCAN": -0.5, "PBEsol": -0.48, "RPBE": -0.4}, {"member": "Sb", "r²SCAN": -1.45, "PBEsol": -1.27, "RPBE": -1.14}, {"member": "Te", "r²SCAN": -2.41, "PBEsol": -2.13, "RPBE": -1.96}, {"member": "Hf", "r²SCAN": 0.57, "PBEsol": 0.57, "RPBE": 0.43}, {"member": "Ta", "r²SCAN": 0.11, "PBEsol": 0.14, "RPBE": -0.01}, {"member": "W", "r²SCAN": -0.14, "PBEsol": -0.1, "RPBE": -0.24}, {"member": "Re", "r²SCAN": -0.2, "PBEsol": -0.17, "RPBE": -0.3}, {"member": "Pt", "r²SCAN": 0.23, "PBEsol": 0.23, "RPBE": 0.15}, {"member": "Au", "r²SCAN": -0.08, "PBEsol": 0.01, "RPBE": -0.15}, {"member": "Pb", "r²SCAN": -1.5, "PBEsol": -1.42, "RPBE": -1.27}, {"member": "Bi", "r²SCAN": -1.96, "PBEsol": -1.77, "RPBE": -1.53}], "agreement": {"margin": 0.05, "RPBE against r²SCAN": {"on_each_member's_sign": {"agree": 29, "disagree": 0, "too_close_to_tell": 10}, "on_each_pair's_order": {"agree": 647, "disagree": 21, "too_close_to_tell": 73}, "mean_difference": 0.0723, "mean_absolute_difference_as_percent_of_the_mean_size": 24.0, "mean_absolute_difference_in_changes_between_members_as_percent_of_their_mean_size": 21.9}, "PBEsol against r²SCAN": {"on_each_member's_sign": {"agree": 32, "disagree": 1, "too_close_to_tell": 5}, "on_each_pair's_order": {"agree": 631, "disagree": 7, "too_close_to_tell": 65}, "mean_difference": 0.0458, "mean_absolute_difference_as_percent_of_the_mean_size": 11.9, "mean_absolute_difference_in_changes_between_members_as_percent_of_their_mean_size": 11.1}}}]}